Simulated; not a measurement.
{"property": "how strain changes a point defect's energies", "host": "wurtzite AlN", "formula": "AlN", "defect": "Zn on a site of Al paired with Zn on a site of Al", "symbol": "Zn_Al–Zn_Al", "method": "Plane-wave PAW DFT, in a supercell of 300 sites with one k-point at Γ, Gaussian smearing of 0.01 eV and no symmetry, at 0 K and without vibrations, dispersion or spin–orbit coupling. Each charge starts from its own lowest site, structure and spin, which a search of many sites, rebonded shapes and random moves had found in r²SCAN and HSE06, without strain and with an older build. HSE06 relaxed the atoms to 0.005 eV/Å without strain, and to 0.01 at each strain of the series. DD-r²SCAN and r²SCAN each moved the atoms again, without strain. Each method has its own lattice and elastic constants, and its cutoff's middle is 510 eV in HSE06, 570 eV in DD-r²SCAN and 570 eV in r²SCAN. DD-r²SCAN is a dielectric-dependent global hybrid on r²SCAN, whose 23.6% of exact exchange is the inverse of r²SCAN's optical permittivity. G₀W₀ gives only the slope of the host's gap, on r²SCAN's orbitals and lattice and among 6×6×2 k-points, and warned that its gap or screening isn't converged. Each relaxed cell was searched for lower electronic states, with an open shell's net spin held. A strained one starts from the unstrained structure and magnetic order, so another form may come lower under strain. Dipoles come from the stress less the perfect supercell's, averaged over the defect's own symmetry. Charged formation energies have Kumagai and Oba's correction, with r²SCAN's static permittivity and its slope in the strain. Their dipoles take the band edge's own slope, in place of the program's estimated offset.", "known_error": "Against measurements, and as a share of their mean size, HSE06 missed the volumes of 12 dopants in Si, Ge, GaAs and diamond by 20% on average, the pressure shifts of 16 levels in Si, Ge, GaAs and InP by 19%, and the traceless dipoles of 6 defects in Si and diamond by 26%, with every clear sign right. Most of those levels' shifts are largely the band's own. No other host was checked, and so no oxide or nitride.", "definitions": "Strain and stress are positive in tension. The conventional cell's a lies along x and its b in the plane of x and y, and tensors are listed as xx, yy, zz, yz, xz and xy. The elastic dipole is minus the formation energy's slope in the strain, with the atoms' chemical potentials fixed. The relaxation volume is that energy's slope in the pressure, where 1 Å³ is 6.24 meV/GPa. It's the crystal's change of volume at a fixed number of sites. An atom's listed neighbours are only its nearest, and may leave out bonds that are over about a tenth longer. A charged defect's values depend on where its electrons go, and have the Fermi level tied to the valence band's top unless they name the conduction band. Where a strain splits either edge, dipoles and slopes take its mean, while the series takes the highest valence state and the lowest conduction one. Under biaxial strain the crystal is a film on the named plane with a free face, and under uniaxial stress a bar along the named direction with free sides, both by linear elasticity. Slopes are for the printed orientation under each equivalent plane or direction. The series takes at each sign the one that lowers the energy most, as if the defect could turn. Each charge is oriented and turned by itself, so the difference of two charges' printed slopes needn't be a level's. The values hold only for the printed form and its copies under the host's symmetry. Any form on an unlike site or along an unlike bond (basal instead of along c, or the reverse) wasn't strained, though it can lie close in energy and have slopes of the other sign.", "notes": ["At the charge +1: Another spin lay close in the search, so the spin is uncertain.", "By the search it can also take the charge -2, at which it wasn't strained."], "host_crystal": {"space_group": "P6_3mc", "a_b_c_Å": {"HSE06": [3.105, 3.105, 4.968], "DD-r²SCAN": [3.094, 3.094, 4.951], "r²SCAN": [3.107, 3.107, 4.979]}, "volume_per_atom_Å3": {"HSE06": 10.37, "DD-r²SCAN": 10.26, "r²SCAN": 10.41}, "bulk_modulus_GPa": {"HSE06": 212, "DD-r²SCAN": 220, "r²SCAN": 210}, "elastic_constants_in_HSE06_GPa": {"C11": 406, "C12": 140, "C13": 110, "C33": 381, "C44": 123, "C66": 133}, "band_gap_eV": {"HSE06": 5.62, "DD-r²SCAN": 6.79, "r²SCAN": 4.91}, "gap_under_pressure_meV_per_GPa": {"HSE06": 43.7, "DD-r²SCAN": 43.8, "r²SCAN": 42.1, "G₀W₀": 47.5}, "dipole_to_add_per_unit_charge_for_the_conduction_band_in_HSE06_eV": [12.2, 12.2, 4.4, 0.0, 0.0, 0.0]}, "states": [{"charge": 1, "net_spin_μB": 3, "structure_in_HSE06": {"point_group_within_0.04_Å": "m", "in_words": "One Zn has 3 N at 1.92 to 1.99 Å and 1 N at 2.16 Å, and lies on a site of Al, which in the perfect crystal has 4 neighbours at a mean 1.89 Å. A second has the same distances. The largest moments, in μB, are 0.50 on N, 0.50 on N, 0.49 on N and 0.20 on N.", "nearest_atoms_Å": ["Zn 1.57 0.00 0.00", "Zn -1.57 0.00 0.00", "N -1.55 1.85 -0.50", "N 1.55 1.85 -0.50", "N 3.17 -1.03 -0.50", "N -3.17 -1.03 -0.50", "N 0.00 -1.10 -0.52", "N 1.56 -0.08 2.15", "N -1.56 -0.08 2.15"]}, "Bader_charges_and_volumes_in_HSE06": "Zn +1.13 e and 10.1 Å³; Zn +1.13 e and 10.1 Å³; the perfect host's Al +2.48 e and 3.7 Å³; the perfect host's N -2.48 e and 17.0 Å³", "elastic_dipole_eV": {"HSE06": [5.7, 14.1, 12.0, -0.6, 0.0, 0.0], "DD-r²SCAN": [6.0, 14.7, 13.0, -0.7, 0.0, 0.0], "r²SCAN": [4.4, 12.2, 9.4, 0.1, 0.0, 0.0]}, "relaxation_volume_Å3": {"HSE06": 8.1, "DD-r²SCAN": 8.3, "r²SCAN": 6.6}, "relaxation_volume_with_the_Fermi_level_at_the_conduction_band_Å3": {"HSE06": 15.1, "DD-r²SCAN": 15.3, "r²SCAN": 13.4}, "slopes_of_the_formation_energy": {"meV_per_%_of_biaxial_strain": {"(0 0 1)": {"HSE06": -128, "DD-r²SCAN": -134, "r²SCAN": -114}}, "meV_per_%_of_strain_under_uniaxial_stress": {"[1 0 0]": {"HSE06": 9, "DD-r²SCAN": 8, "r²SCAN": 10}, "[1 1 0], [0 1 0]": {"HSE06": -73, "DD-r²SCAN": -76, "r²SCAN": -66}}}}, {"charge": 0, "net_spin_μB": 2, "structure_in_HSE06": {"point_group_within_0.04_Å": "m", "in_words": "One Zn has 3 N at 1.97 Å and 1 N at 2.20 Å, and lies on a site of Al, which in the perfect crystal has 4 neighbours at a mean 1.89 Å. One Zn has 3 N at 1.94 to 1.98 Å and 1 N at 2.29 Å, and lies 0.22 Å from a site of Al, which in the perfect crystal has 4 neighbours at a mean 1.89 Å. The largest moments, in μB, are 0.57 on N and 0.56 on N.", "nearest_atoms_Å": ["Zn 0.79 0.46 1.20", "Zn -0.79 -0.46 -1.20", "N 2.42 -0.53 0.81", "N 0.75 2.36 0.81", "N -0.80 -2.37 -1.67", "N 0.87 0.50 -1.65", "N -2.45 0.50 -1.67", "N -0.91 -0.53 0.99", "N 0.76 0.44 3.49"]}, "Bader_charges_and_volumes_in_HSE06": "Zn +1.11 e and 10.1 Å³; Zn +1.12 e and 10.2 Å³", "elastic_dipole_eV": {"HSE06": [14.5, 14.9, 5.0, -0.1, -0.2, -0.4], "DD-r²SCAN": [15.1, 15.5, 5.9, -0.2, -0.4, -0.4], "r²SCAN": [8.0, 10.8, 6.7, -0.3, -0.5, -2.5]}, "relaxation_volume_Å3": {"HSE06": 8.4, "DD-r²SCAN": 8.5, "r²SCAN": 6.4}, "slopes_of_the_formation_energy": {"meV_per_%_of_biaxial_strain": {"(0 0 1)": {"HSE06": -265, "DD-r²SCAN": -272, "r²SCAN": -151}}, "meV_per_%_of_strain_under_uniaxial_stress": {"[1 0 0], [1 1 0]": {"HSE06": -91, "DD-r²SCAN": -94, "r²SCAN": -36}, "[0 1 0]": {"HSE06": -100, "DD-r²SCAN": -102, "r²SCAN": -90}}}}, {"charge": -1, "net_spin_μB": 1, "structure_in_HSE06": {"point_group_within_0.04_Å": "m", "in_words": "One Zn has 4 N at 1.97 to 2.09 Å, and lies on a site of Al, which in the perfect crystal has 4 neighbours at a mean 1.89 Å. One Zn has 4 N at 1.99 to 2.03 Å, and lies on a site of Al, which in the perfect crystal has 4 neighbours at a mean 1.89 Å. The largest moments, in μB, are 0.51 on N and 0.10 on N.", "nearest_atoms_Å": ["Zn 0.78 0.45 1.26", "Zn -0.78 -0.45 -1.26", "N 0.86 0.49 -1.83", "N 2.39 -0.54 0.65", "N 0.73 2.34 0.65", "N -0.82 -2.37 -1.80", "N -2.46 0.48 -1.80", "N -0.93 -0.54 0.83", "N 0.71 0.41 3.29"]}, "Bader_charges_and_volumes_in_HSE06": "Zn +1.12 e and 10.0 Å³; Zn +1.12 e and 10.0 Å³", "elastic_dipole_eV": {"HSE06": [15.0, 15.3, 2.4, -1.2, -2.1, -0.3], "DD-r²SCAN": [15.4, 15.7, 2.5, -1.2, -2.1, -0.3], "r²SCAN": [13.5, 14.0, 1.2, -1.3, -2.2, -0.4]}, "relaxation_volume_Å3": {"HSE06": 7.8, "DD-r²SCAN": 7.7, "r²SCAN": 6.9}, "relaxation_volume_with_the_Fermi_level_at_the_conduction_band_Å3": {"HSE06": 0.9, "DD-r²SCAN": 0.7, "r²SCAN": 0.2}, "slopes_of_the_formation_energy": {"meV_per_%_of_biaxial_strain": {"(0 0 1)": {"HSE06": -290, "DD-r²SCAN": -298, "r²SCAN": -269}}, "meV_per_%_of_strain_under_uniaxial_stress": {"[1 0 0], [1 1 0]": {"HSE06": -101, "DD-r²SCAN": -104, "r²SCAN": -93}, "[0 1 0]": {"HSE06": -107, "DD-r²SCAN": -110, "r²SCAN": -101}}}}], "levels": [{"transition": "(+1/0)", "notes": ["These charges' lowest forms are different centres, on unlike sites, along unlike axes or with their parts exchanged. So this level and its shifts hold only if the defect can move from one to the other.", "In r²SCAN it lies outside the gap."], "above_the_valence_band_eV": {"HSE06": 0.29, "DD-r²SCAN": 0.69, "r²SCAN": -0.02}, "growth_of_its_distance_from_the_valence_band_meV_per_GPa": {"HSE06": 2, "DD-r²SCAN": 2, "r²SCAN": -1}, "growth_of_its_distance_from_the_conduction_band_meV_per_GPa": {"HSE06": 42, "DD-r²SCAN": 42, "r²SCAN": 44}}, {"transition": "(0/-1)", "above_the_valence_band_eV": {"HSE06": 0.71, "DD-r²SCAN": 1.22, "r²SCAN": 0.45}, "growth_of_its_distance_from_the_valence_band_meV_per_GPa": {"HSE06": -3, "DD-r²SCAN": -5, "r²SCAN": 3}, "growth_of_its_distance_from_the_conduction_band_meV_per_GPa": {"HSE06": 47, "DD-r²SCAN": 49, "r²SCAN": 39}}], "agreement_of_the_methods": "Each of the defect's volumes and slopes has 3 methods. Of the 17 that aren't close to zero, they differ on the sign of 1 (the shift of (0/-1) from the valence band), and their range is a median 15% of the largest size. They differ on the order of the charges' volumes.", "series_in_HSE06": {"hydrostatic_pressure": {"volume_change_%": [-1.5, 0.0, 1.5], "pressure_GPa": [3.27, 0.0, -3.08], "band_gap_eV": [5.761, 5.623, 5.485], "charge_+1": {"change_in_formation_energy_meV": [160, 0, -162], "the_same_at_the_conduction_band_meV": [298, 0, -299], "mean_distance_from_Zn_to_its_3_nearest_N_Å": [1.95, 1.959, 1.968]}, "charge_0": {"change_in_formation_energy_meV": [164, 0, -168], "mean_distance_from_Zn_to_its_4_nearest_N_Å": [2.01, 2.026, 2.042], "mean_distance_from_Zn_to_its_3_nearest_N_Å": [1.948, 1.955, 1.961]}, "charge_-1": {"change_in_formation_energy_meV": [155, 0, -155], "mean_distance_from_Zn_to_its_4_nearest_N_Å": [1.999, 2.011, 2.024]}, "(+1/0)_between_different_centres_above_the_valence_band_eV": [0.297, 0.293, 0.286], "(0/-1)_above_the_valence_band_eV": [0.701, 0.71, 0.723]}, "biaxial_strain_on_(0 0 1)": {"strain_%": [-2.0, -1.0, 0.0, 1.0, 2.0], "stress_GPa": [-10.51, -5.05, 0.0, 4.65, 8.92], "volume_change_per_unit_strain": 1.42, "band_gap_eV": [6.014, 5.84, 5.623, 5.405, 5.189], "rise_of_the_valence_top_beyond_its_mean_slope_meV": [28, -2, 0, -4, -15], "charge_+1": {"change_in_formation_energy_meV": [272, 123, 0, -134, -279], "the_same_at_the_conduction_band_meV": [663, 340, 0, -352, -712], "mean_distance_from_Zn_to_its_3_nearest_N_Å": [1.935, 1.946, 1.959, 1.972, 1.986]}, "charge_0": {"change_in_formation_energy_meV": [481, 264, 0, -264, -523], "mean_distance_from_Zn_to_its_4_nearest_N_Å": [1.978, 2.009, 2.026, 2.039, 2.053], "mean_distance_from_Zn_to_its_3_nearest_N_Å": [1.944, 1.942, 1.955, 1.97, 1.985]}, "charge_-1": {"change_in_formation_energy_meV": [526, 287, 0, -289, -575], "mean_distance_from_Zn_to_its_4_nearest_N_Å": [1.985, 1.998, 2.011, 2.024, 2.038]}, "(+1/0)_between_different_centres_above_the_valence_band_eV": [0.502, 0.434, 0.293, 0.163, 0.048], "(0/-1)_above_the_valence_band_eV": [0.755, 0.733, 0.71, 0.685, 0.658]}, "uniaxial_stress_along_[1 0 0]_unless_another_is_named": {"strain_%": [-1.0, 0.0, 1.0], "stress_GPa": [-3.53, 0.0, 3.35], "volume_change_per_unit_strain": 0.51, "band_gap_eV": [5.698, 5.623, 5.544], "charge_+1": {"direction": ["[1 0 0]", null, "[1 1 0]"], "change_in_formation_energy_meV": [-13, 0, -77], "the_same_at_the_conduction_band_meV": [62, 0, -156], "mean_distance_from_Zn_to_its_3_nearest_N_Å": [1.954, 1.959, 1.964]}, "charge_0": {"direction": ["[1 0 0]", null, "[0 1 0]"], "change_in_formation_energy_meV": [88, 0, -101], "mean_distance_from_Zn_to_its_4_nearest_N_Å": [2.019, 2.026, 2.029], "mean_distance_from_Zn_to_its_3_nearest_N_Å": [1.95, 1.955, 1.96]}, "charge_-1": {"direction": ["[1 0 0]", null, "[0 1 0]"], "change_in_formation_energy_meV": [98, 0, -108], "mean_distance_from_Zn_to_its_4_nearest_N_Å": [2.006, 2.011, 2.016]}, "(+1/0)_between_different_centres_above_the_valence_band_eV": [0.394, 0.293, 0.268], "(0/-1)_above_the_valence_band_eV": [0.719, 0.71, 0.703]}}, "run_times": ["HSE06 relaxation and search for lower states of the perfect supercell, in the DFT code (300 atoms): 30 s on one H100.", "HSE06 relaxation and search for lower states, in the DFT code, 3 runs (300 atoms): 34 to 48 s each on one H100.", "HSE06 relaxations and searches for lower states under strain of the perfect supercell, in the DFT code, 5 runs (300 atoms): 50 to 97 s each on one H200.", "HSE06 relaxations and searches for lower states under strain, in the DFT code, 3 runs (300 atoms): 266 to 318 s each on one H100.", "DD-r²SCAN relaxation and search for lower states of the perfect supercell, in the DFT code (300 atoms): 43 s on one H200.", "DD-r²SCAN relaxation and search for lower states, in the DFT code, 3 runs (300 atoms): 48 to 60 s each on one H100.", "r²SCAN relaxation and search for lower states of the perfect supercell, in the DFT code (300 atoms): 66 s on 16 vCPUs (AMD EPYC).", "r²SCAN relaxation and search for lower states, in the DFT code, 3 runs (300 atoms): 198 to 390 s each on 16 vCPUs (AMD EPYC 9755, Intel Xeon 6975P-C, Intel Xeon Platinum 8488C)."]}